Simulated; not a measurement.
{"material": "Pm-3m LaCd(100) on I-4 ZnAl₂Te₄(100)", "family": "metals on semiconductors and insulators", "design": {"substrate": "ZnAl2Te4", "film": "LaCd", "fit": 1}, "method": "One abrupt interface between two stoichiometric slabs in vacuum, at 0 K, with the film strained to the substrate. Indices are on the axes of each space group's standard setting. Each crystal was relaxed beforehand in r²SCAN+rVV10 in VASP. The learned potential PET-MAD ranked its faces and endings, and with D3 chose the arrangement, and but for magnetic metals and some other magnets set the film's thinning and inner displacements and each slab's far face, which DFT holds as they are. r²SCAN+rVV10 in our DFT code (PAW, 480 eV, dipole correction) relaxed up to 6 Å on each side of the interface, and the same atoms of each slab alone, for up to three pairs of endings. The values are those of the pair with the highest work of separation less the cost of its two cuts, which is the potential's less what the bare slabs gain in DFT. Band edges are those of the unstrained bulk crystals in HSE06, plus any spin–orbit shift from r²SCAN in VASP, lined up by the atoms' potentials in each slab's middle, and followed to the interface along any field there.", "check_against_measurements": {"summary": "The barriers were compared with published measurements on 249 pairs, whatever face was measured and with a pair's two barriers related by its measured gap, and were 0.45 eV off for electrons and 0.53 for holes (root mean square), with the largest misses on wide gaps. Their differences between two substrates under one metal beat predicting none, though for electrons only narrowly without the gaps of over 5 eV, but those between two metals on one substrate didn't: they were 0.44 eV off against 0.38, though 70% of those measured at 0.2 eV or more had the right sign. The works were compared with those of 62 pairs, mostly from liquid drops on ceramics or glass and then raised by 28% (the median by which the solid metals' calculated surface energies exceed their liquids' measured surface tensions), and were 0.76 J/m² too high on average, most of all on nitrides, SiC and diamond, and their differences were worse than predicting none (1.04 against 0.54 J/m²). The dipole is unchecked. Where two metals' barriers were calculated to differ by 0.65 eV or more, the measured difference was typically a third of that, so a ranking of metals is the calculation's, and may not hold in real contacts. The 25 electron barriers that were calculated at 0.6 eV or less, with 1.5 eV or more for holes, were 0.5 eV too low on average. About a fifth of the library was added after this comparison: most of its magnets, ordered alloys and semimetals, every crystal of over 24 atoms, and those with Pr, Nd or a noble gas. Eleven electron barriers with those metals, seven of them Cr's, were then 0.77 eV off, or 0.43 without Cr on BN, which was 2.2 eV too low. Three more were stopped unfinished.", "properties": {"electron barrier": {"bar": "missed, with an error in a change of substrate of 0.63 eV, against a bar of 0.40 and 1.31 for predicting no change", "least_change_taken_as_resolved": "0.65 eV"}, "hole barrier": {"bar": "missed, with an error in a change of substrate of 0.80 eV, against a bar of 0.40 and 1.71 for predicting no change", "least_change_taken_as_resolved": "0.8 eV"}}, "failed": {"a barrier's change between two metals on one substrate": "an error of 0.44 eV, against a bar of 0.40 and 0.38 for predicting no change", "work of separation": "an error in a change of 1.04 J/m², against a bar of 0.45 and 0.54 for predicting no change"}}, "known_limit": "Against measurements of liquid metals on crystals with a gap, this method's works of separation did worse than predicting no change. They are those of ideal, clean faces, and can be many times the measured ones, above all on diamond, SiC and nitrides. Our DFT code often warns that a k-mesh, which is shifted off Γ, lacks the crystal's symmetry. For 107 bulk crystals with that warning, the HSE06 gaps were within 0.1 eV of VASP's. Its effect on the slabs is untested.", "warnings": ["Nothing tests how far the two crystals would react in time, or whether this interface could be grown. Other faces, endings or oxygen contents can give very different values."], "caution": "Some of these results are doubtful; see the notes after them.", "substrate": {"formula": "ZnAl2Te4", "space_group": "I-4", "lattice_lengths_A": [6.006, 6.006, 11.836], "face": "(100)", "cells_in_the_ending": 1, "outer_planes_before_relaxing": "Te₂, ZnAl₂ at 1.6 Å (the cut goes through a plane of Te₄, and leaves it partly filled, with Te₂)", "on_the_relaxed_bare_face": "each element's outermost atom lies at a depth of 0.0 Å for Te, 1.5 Å for Al and 2.0 Å for Zn", "hse06_gap_eV": 2.2, "r2scan_rvv10_gap_without_spin_orbit_coupling_eV": 2.06, "spin_orbit_coupling_included": true, "bare_ionisation_energy_eV": 6.1, "bare_electron_affinity_eV": 3.9}, "film": {"formula": "LaCd", "space_group": "Pm-3m", "lattice_lengths_A": [3.905, 3.905, 3.905], "face": "(100)", "cells_in_the_ending": 1, "outer_planes_before_relaxing": "La, Cd at 2.0 Å", "on_the_relaxed_bare_face": "each element's outermost atom lies at a depth of 0.0 Å for La and 1.7 Å for Cd", "note": "The lattice lengths are the unstrained crystal's, and the bare levels the strained film's.", "bare_work_function_eV": 2.76}, "fit": "9 cells of LaCd(100) on 2 of ZnAl₂Te₄(100), with [001] along [001], in 142.2 Å² and 138 atoms; the film is strained by +2.5% and +1.0% in the plane and −3.3% along its normal", "values": {"electron_barrier_eV": 0.83, "hole_barrier_eV": 1.36, "work_of_separation_J_per_m2": 1.88, "shortest_distance_across_A": 2.95, "interface_dipole_eV": -1.98}, "standard_errors": {}, "definitions": {"electron_barrier_eV": "The substrate's conduction edge less the Fermi level.", "hole_barrier_eV": "The Fermi level less the substrate's valence edge.", "work_of_separation_J_per_m2": "The energy to part the interface into two relaxed slabs, with the film still strained.", "shortest_distance_across_A": "The shortest distance between an atom of the substrate and one of the film.", "interface_dipole_eV": "How far joining raises the film's levels against the substrate's, from where a common vacuum level puts them."}, "search": ["the learned potential PET-MAD, with D3's dispersion, relaxed 32 placings of 2 pairs of endings, and has a work of separation of 1.88 J/m² for this one", "ZnAl₂Te₄ ends, before relaxing and in one cell of its face, in Te₂, ZnAl₂ at 1.6 Å (the cut goes through a plane of Te₄, and leaves it partly filled, with Te₂)", "LaCd ends, before relaxing and in one cell of its face, in La, Cd at 2.0 Å"], "other_endings": ["in the same DFT with LaCd ending in Cd, La at 2.0 Å, which ranks 0.88 J/m² behind: electron barrier 0.95 eV, hole barrier 1.25 eV, dipole −0.89 eV and work of separation 0.99 J/m², with a bare work function of 3.97 eV for LaCd and Cd–Zn nearest across (its joined cell's furthest atom, of Cd, moved 1.91 Å; less sure, for a rearranged joined cell and a slab that may have changed form)"], "bonding": "shortest distance across 2.95 Å (Cd–Te, the film's atom first); contacts within 1.17 times their covalent radii and 0.7 Å of both atoms' shortest: Cd–Te 1.4 per nm² at 2.95–3.00 Å, La–Zn 4.2 per nm² at 3.02–3.76 Å, La–Al 8.4 per nm² at 3.02–3.57 Å, La–Te 16.9 per nm² at 3.07–3.79 Å, Cd–Zn 0.7 per nm² at 3.11 Å", "structure": {"cell_A": [[0.0, 11.836, 0.0], [-12.012, 0.0, 0.0], [0.0, 0.0, 43.2]], "symbols": "Te Te Zn Al Al Te Te Te Te Zn Al Al Te Te Te Te Zn Al Al Te Te Te Te Zn Al Al Te Te Te Te Zn Al Al Te Te Te Te Zn Al Al Te Te Te Te Zn Al Al Te Te Te Te Zn Al Al Te Te Te Te Zn Al Al Te Te Te Te Zn Al Al Te Te Te Te Zn Al Al Te Te Te Te Zn Al Al Te Te Cd La Cd La Cd La Cd La Cd La Cd La Cd La Cd La Cd La Cd La Cd La Cd La Cd La Cd La Cd La Cd La Cd La Cd La Cd La Cd La Cd La Cd La Cd La Cd La Cd La Cd La Cd La", "substrate_atoms": 84, "positions_from_the_learned_potential_A": [[-1.45, 7.34, 7.4], [-4.56, 10.41, 7.49], [-2.6, 6.43, 9.43], [-3.41, 11.36, 9.5], [-6.04, 8.82, 8.91], [-4.58, 1.6, 10.51], [-1.42, 4.35, 10.54], [-1.49, 10.21, 10.73], [-4.52, 7.56, 10.74], [-6.01, 0.03, 12.15], [-6.0, 5.9, 12.14], [-2.99, 2.97, 12.14], [-1.57, 7.49, 13.55], [-4.42, 10.27, 13.57], [-4.59, 4.35, 13.71], [-1.43, 1.57, 13.73], [-3.0, 5.92, 15.14], [-3.0, 0.0, 15.14], [-6.01, 8.88, 15.14], [-4.57, 1.57, 16.55], [-1.41, 4.35, 16.57], [-1.59, 10.27, 16.71], [-4.44, 7.49, 16.73], [-6.01, 0.0, 18.14], [-6.01, 5.92, 18.14], [-3.0, 2.96, 18.14], [-1.57, 7.49, 19.56], [-4.42, 10.27, 19.58], [-4.59, 4.35, 19.71], [-1.43, 1.57, 19.73], [-2.98, 5.88, 21.14], [-2.98, 11.8, 21.06], [-5.99, 8.88, 21.08], [-4.32, 1.74, 22.27], [-1.49, 4.53, 22.88], [-1.56, 10.27, 22.73], [-4.42, 7.55, 22.81], [-6.54, 0.83, 23.46], [-5.95, 6.01, 24.36], [-2.52, 2.39, 24.18], [-5.05, 3.47, 25.33], [-5.02, 11.28, 25.33], [-7.46, 7.34, 7.4], [-10.57, 10.41, 7.49], [-8.61, 6.43, 9.43], [-9.42, 11.36, 9.5], [-0.04, 8.82, 8.91], [-10.58, 1.6, 10.51], [-7.42, 4.35, 10.54], [-7.5, 10.21, 10.73], [-10.53, 7.56, 10.74], [-0.0, 0.03, 12.15], [-12.01, 5.9, 12.14], [-9.0, 2.97, 12.14], [-7.58, 7.49, 13.55], [-10.42, 10.27, 13.57], [-10.6, 4.35, 13.71], [-7.44, 1.57, 13.73], [-9.01, 5.92, 15.14], [-9.01, 0.0, 15.14], [0.0, 8.88, 15.14], [-10.58, 1.57, 16.55], [-7.42, 4.35, 16.57], [-7.6, 10.27, 16.71], [-10.44, 7.49, 16.73], [0.0, 0.0, 18.14], [0.0, 5.92, 18.14], [-9.01, 2.96, 18.14], [-7.58, 7.49, 19.56], [-10.42, 10.27, 19.58], [-10.6, 4.35, 19.71], [-7.44, 1.57, 19.73], [-9.03, 5.92, 21.11], [-9.16, 0.1, 21.18], [-11.97, 8.87, 21.14], [-10.73, 1.61, 22.64], [-7.36, 4.48, 22.5], [-7.59, 10.27, 22.56], [-10.51, 7.5, 22.95], [-1.21, 11.81, 24.97], [-0.85, 6.75, 24.2], [-8.51, 2.38, 23.91], [-11.64, 5.29, 26.44], [-9.47, 11.19, 25.51], [-9.1, 3.23, 35.8], [-11.1, 1.26, 34.05], [-9.09, 3.24, 32.14], [-11.07, 1.25, 30.17], [-9.03, 3.28, 28.47], [-11.18, 2.06, 26.08], [-9.1, 7.18, 35.8], [-11.1, 5.21, 34.05], [-9.09, 7.19, 32.14], [-11.1, 5.48, 29.73], [-8.94, 7.5, 28.18], [-8.91, 5.34, 25.15], [-9.1, 11.12, 35.8], [-11.1, 9.15, 34.05], [-9.09, 11.13, 32.14], [-11.09, 9.15, 30.35], [-9.18, 10.96, 28.39], [-11.2, 8.66, 26.28], [-5.09, 3.23, 35.8], [-7.1, 1.26, 34.05], [-5.09, 3.24, 32.14], [-7.1, 1.1, 30.21], [-5.03, 3.15, 28.9], [-7.23, 1.41, 26.57], [-5.09, 7.18, 35.8], [-7.1, 5.21, 34.05], [-5.09, 7.19, 32.14], [-7.17, 5.24, 30.42], [-4.67, 7.71, 28.03], [-6.62, 5.45, 27.36], [-5.09, 11.12, 35.8], [-7.1, 9.15, 34.05], [-5.09, 11.13, 32.14], [-7.07, 9.09, 30.16], [-5.2, 10.84, 28.27], [-7.16, 8.98, 25.62], [-1.09, 3.23, 35.8], [-3.09, 1.26, 34.05], [-1.09, 3.24, 32.14], [-3.05, 1.07, 30.33], [-1.19, 3.21, 28.74], [-3.05, 1.26, 27.04], [-1.09, 7.18, 35.8], [-3.09, 5.21, 34.05], [-1.09, 7.19, 32.14], [-3.13, 5.33, 30.3], [-1.39, 7.58, 28.37], [-2.64, 5.19, 26.43], [-1.09, 11.12, 35.8], [-3.09, 9.15, 34.05], [-1.09, 11.13, 32.14], [-3.07, 9.35, 30.24], [-0.87, 10.93, 28.07], [-2.92, 9.0, 25.54]], "relaxed_positions_A": [[-1.45, 7.34, 7.4], [-4.56, 10.41, 7.49], [-2.6, 6.43, 9.43], [-3.41, 11.36, 9.5], [-6.04, 8.82, 8.91], [-4.58, 1.6, 10.51], [-1.42, 4.35, 10.54], [-1.49, 10.21, 10.73], [-4.52, 7.56, 10.74], [-6.01, 0.03, 12.15], [-6.0, 5.9, 12.14], [-2.99, 2.97, 12.14], [-1.57, 7.49, 13.55], [-4.42, 10.27, 13.57], [-4.59, 4.35, 13.71], [-1.43, 1.57, 13.73], [-3.0, 5.92, 15.14], [-3.0, 0.0, 15.14], [-6.01, 8.88, 15.14], [-4.57, 1.57, 16.55], [-1.41, 4.35, 16.57], [-1.59, 10.27, 16.71], [-4.44, 7.49, 16.73], [-6.01, 0.0, 18.14], [-6.01, 5.92, 18.14], [-3.0, 2.96, 18.14], [-1.57, 7.49, 19.56], [-4.42, 10.27, 19.58], [-4.59, 4.35, 19.71], [-1.43, 1.57, 19.73], [-2.93, 5.83, 21.14], [-2.99, 11.8, 21.12], [-5.96, 8.85, 21.11], [-4.21, 1.79, 22.42], [-1.35, 4.58, 22.86], [-1.55, 10.29, 22.77], [-4.4, 7.45, 22.78], [-6.48, 0.86, 23.48], [-6.03, 6.07, 24.38], [-2.24, 2.44, 24.24], [-5.24, 3.56, 25.37], [-5.1, 11.25, 25.41], [-7.46, 7.34, 7.4], [-10.57, 10.41, 7.49], [-8.61, 6.43, 9.43], [-9.42, 11.36, 9.5], [-0.04, 8.82, 8.91], [-10.58, 1.6, 10.51], [-7.42, 4.35, 10.54], [-7.5, 10.21, 10.73], [-10.53, 7.56, 10.74], [-0.0, 0.03, 12.15], [-12.01, 5.9, 12.14], [-9.0, 2.97, 12.14], [-7.58, 7.49, 13.55], [-10.42, 10.27, 13.57], [-10.6, 4.35, 13.71], [-7.44, 1.57, 13.73], [-9.01, 5.92, 15.14], [-9.01, 0.0, 15.14], [0.0, 8.88, 15.14], [-10.58, 1.57, 16.55], [-7.42, 4.35, 16.57], [-7.6, 10.27, 16.71], [-10.44, 7.49, 16.73], [0.0, 0.0, 18.14], [0.0, 5.92, 18.14], [-9.01, 2.96, 18.14], [-7.58, 7.49, 19.56], [-10.42, 10.27, 19.58], [-10.6, 4.35, 19.71], [-7.44, 1.57, 19.73], [-9.04, 5.94, 21.13], [-9.13, 0.07, 21.18], [-12.01, 8.91, 21.14], [-10.63, 1.67, 22.55], [-7.33, 4.48, 22.43], [-7.52, 10.29, 22.59], [-10.49, 7.58, 22.9], [-1.24, 11.66, 25.16], [-0.84, 6.77, 24.32], [-8.46, 2.4, 23.89], [-11.66, 5.37, 26.56], [-9.55, 11.24, 25.53], [-9.2, 3.25, 35.96], [-11.2, 1.28, 34.21], [-9.19, 3.26, 32.3], [-11.18, 1.19, 30.26], [-9.21, 3.26, 28.6], [-11.21, 2.11, 26.02], [-9.2, 7.2, 35.96], [-11.2, 5.23, 34.21], [-9.19, 7.21, 32.3], [-11.21, 5.5, 29.98], [-9.07, 7.55, 28.31], [-9.11, 5.43, 24.85], [-9.2, 11.14, 35.96], [-11.2, 9.17, 34.21], [-9.19, 11.15, 32.3], [-11.19, 9.2, 30.46], [-9.13, 10.91, 28.43], [-11.33, 8.76, 26.4], [-5.19, 3.25, 35.96], [-7.2, 1.28, 34.21], [-5.19, 3.26, 32.3], [-7.19, 1.2, 30.39], [-5.15, 3.2, 28.9], [-7.27, 1.41, 26.63], [-5.19, 7.2, 35.96], [-7.2, 5.23, 34.21], [-5.19, 7.21, 32.3], [-7.26, 5.29, 30.47], [-4.84, 7.7, 28.14], [-6.9, 5.43, 27.32], [-5.19, 11.14, 35.96], [-7.2, 9.17, 34.21], [-5.19, 11.15, 32.3], [-7.13, 9.12, 30.35], [-5.29, 10.85, 28.38], [-7.26, 9.0, 25.85], [-1.19, 3.25, 35.96], [-3.19, 1.28, 34.21], [-1.19, 3.26, 32.3], [-3.2, 1.13, 30.47], [-1.19, 3.21, 28.76], [-3.14, 1.37, 26.93], [-1.19, 7.2, 35.96], [-3.19, 5.23, 34.21], [-1.19, 7.21, 32.3], [-3.26, 5.32, 30.4], [-1.52, 7.51, 28.43], [-2.79, 5.19, 26.46], [-1.19, 11.14, 35.96], [-3.19, 9.17, 34.21], [-1.19, 11.15, 32.3], [-3.12, 9.32, 30.37], [-1.03, 11.02, 28.19], [-2.98, 8.93, 25.51]], "largest_force_eV_per_A": 0.062}, "notes_on_the_results": {"warnings": ["ZnAl₂Te₄'s bare levels, and so the dipole, are those of its partly filled plane, and may be far from a real surface's. So may the line-up, where the crystals hardly bond.", "The joined cell has rearranged, moving an atom of Te in ZnAl₂Te₄ by 4.3 Å and an atom of La in LaCd by 2.8 Å, and another search could end elsewhere.", "The crystals have begun to react or mix, and the values include that. These atoms have lost at least half of their shortest bonds to their own crystal, and are bonded to the other: 2 Te of ZnAl₂Te₄ (from Al to Cd), 1 Zn of ZnAl₂Te₄ (from Te to La), 1 Al of ZnAl₂Te₄ (from Te to La) and 1 Te of ZnAl₂Te₄ (from Al to La).", "In the joined cell, through much of the slab of LaCd, some distances between neighbours have changed by about 0.4 Å beyond any strain, so it may no longer have the structure that is named."]}, "run_times": ["structure search with the learned potential PET-MAD and D3 (138 atoms): 275 s on 16 vCPUs (Intel Xeon).", "r²SCAN+rVV10 potentials and edges of a bulk crystal in our DFT code (7 atoms): 11 s on 16 vCPUs (Intel Xeon).", "HSE06 band edges of a bulk crystal in our DFT code (7 atoms): 9 s on 16 vCPUs (AMD EPYC).", "r²SCAN+rVV10 relaxation of a slab in our DFT code, 3 runs (84 to 138 atoms): 86 to 1,330 s each on 16 vCPUs (AMD EPYC, Intel Xeon).", "r²SCAN+rVV10 single point of a slab in our DFT code, 2 runs (138 atoms): 364 to 651 s each on 60 vCPUs (Intel Xeon).", "r²SCAN+rVV10 single point of a slab in our DFT code (84 atoms): 169 s on 16 vCPUs (AMD EPYC).", "r²SCAN+rVV10 relaxation of a slab in our DFT code, 2 runs (54 atoms): 578 to 737 s each on 16 vCPUs (Intel Xeon).", "r²SCAN+rVV10 single point of a slab in our DFT code, 2 runs (54 atoms): 650 to 678 s each on 16 vCPUs (Intel Xeon)."]}